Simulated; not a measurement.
{"formula": "SiAsPo3", "space_group": "R-3", "property": "Bader charges", "method": {"name": "r²SCAN+rVV10, with Bader's analysis of the density", "program": "our DFT code", "known_error": "In our tests on over 100 crystals, our DFT code's and VASP's mean charges of an element differed by 0.01 e in the median, and by about 0.3 e at most, in perchlorates, where our DFT code's match a calculation with all the electrons."}, "notes": ["A Bader charge is not an oxidation state: in a salt it's usually smaller, and in an alloy it also counts how the atoms share the space.", "Our own script averages the atoms' charges, and gives any maximum of the density on a bond between two like atoms of a non-metal or metalloid to those atoms.", "Electrons between the atoms, as in an electride, count as an atom's unless the density has a maximum there.", "The values leave out spin–orbit coupling.", "The remaining notes are on the crystal's structure and ground state.", "Nearly all the compounds of Po from which the hull is built are copies of like elements' compounds, so a missing competing phase is likelier than usual."], "caution": "The crystal's structure or ground state is in some doubt; see the notes after the results.", "values": {"mean_charges_e": {"Si": 0.31, "As": 0.06, "Po": -0.12}, "mean_basin_volumes_Å3": {"As": 22.9, "Si": 19.4, "Po": 38.7}}, "structure": {"cell": {"a": 7.189, "c": 21.236}, "sites": [["As", "6c", 0, 0, 0.1674], ["Si", "6c", 0, 0, 0.446], ["Po", "18f", -0.0026, 0.3494, 0.5897]], "relaxed_in": "r²SCAN+rVV10", "starting_structure": "a guess, made by putting other elements into a known structure and scaling its cell"}, "ground_state": {"method": "r²SCAN+rVV10", "program": "our DFT code", "energy_above_hull_meV_per_atom": 131, "magnetic_order": "none"}, "notes_on_the_results": {"notes": ["The remaining notes are on the crystal's structure and ground state.", "The ground state's bands, in r²SCAN+rVV10, touch or overlap only slightly, and that functional can close a real gap."]}, "run_times": {"this_property": ["Our DFT code, r²SCAN+rVV10 single point with Bader charges (10 atoms, 320 k-points): 21 s on 16 vCPUs (Intel Xeon)."]}}